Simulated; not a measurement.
{"title": "Diffusion of I through RuO₂, as an interstitial", "series": ["I in conducting borides, oxides and phosphides, between the sites", "Light impurities in RuO₂, between the sites"], "method": "Plane-wave PAW DFT in VASP 6.6.1, in a neutral periodic cell of the ideal crystal, of fixed size, with no spin–orbit coupling. The supercells have no spin, though PBEsol tested the guest's main structures for a moment. The learned potentials PET-MAD-S 1.6 and PET-OMat-S 1.0 proposed structures and shaped the optimiser's steps, and give none of the values. r²SCAN relaxed them with quicker settings: a coarse 2×2×2 k-mesh, a smearing of 0.2 eV, a cutoff of 400 eV, and softer PAW datasets, some with fewer semicore shells. Those also gave the guest's force constants, by central differences with the host held still. Its final energies are single points at 500 eV, with the recommended or harder datasets, on a 5×5×5 mesh in the coarse mesh's density (Harris's energy), extrapolated from a smearing of 0.1 eV to none. For those each structure was given any symmetry that it had within 0.1 Å, and stretched to those datasets' lattice, which was relaxed at 800 eV. r²SCAN+rVV10, PBEsol and RPBE gave single points at those structures on the coarse mesh, stretched to each one's own lattice (for r²SCAN+rVV10 only to first order, by the pressure), and take r²SCAN's correction for the mesh and its force constants. Each relaxed its own gases and elements.", "search": "Between them the potentials found 27 forms and tried 95 paths. r²SCAN's runs on those that could matter numbered 36 for single points, 5 for relaxations and 5 for searches for saddles. Each new saddle that converged was followed down to its ends. Twenty random cases were searched again, harder and from another seed but with the same potentials. They gave no path that was over 0.02 eV (1%) lower. The guest may push out a host atom that stays near, but the crystal has no other defect. In a real film, grain boundaries are often much faster than the lattice.", "definitions": "A migration barrier is the highest saddle of the lowest path found on which the guest can travel without end in those directions, over its lowest form. Directions are on the conventional cell's three axes. The diffusivity is a lone interstitial's, from harmonic transition-state theory for each hop found, summed over the crystal's network of them. It counts only the guest's own vibrations, and leaves out the host's, tunnelling, recrossing, expansion, melting and changes of phase. The theory fails where a barrier is under a few kT, and an error of 0.1 eV is 0.75 decades at 400 °C. The activation energy and D₀ are those of the tangent to ln D against 1/kT. The permeability is the interstitials' steady flux times a film's thickness, with 1 bar of each named gas on one side and no guest on the other. It assumes a dilute solution, surfaces in equilibrium with the gases, and that no compound of the guest forms, so under a reactive gas it's only a coefficient, to be scaled down to the guest's real activity. A relaxation volume is the defect's swelling of the crystal at a fixed shape: the rise in the cell's pressure times its volume, over the bulk modulus for an even scaling of the perfect crystal. A free crystal's can differ much where the crystal is anisotropic or its atoms shift under pressure, and a small one even in sign. The strain energy is roughly what the even swelling would release, and hasn't been taken off.", "known_errors": "We found no sound measurement for this sort of guest and host, so these values are unchecked. In tests, a still finer mesh moved barriers by up to 0.04 eV (3%) in eight cases, harder datasets at 600 eV by up to 0.01 eV (1%) in six, and a self-consistent density by as much in five. The fine mesh's own correction can be 0.2 eV (about 10%), so the path that the coarse one chose may not be quite the lowest. The cell's size wasn't tested. Relaxation volumes come from the coarse mesh, and were up to 12% off for five interstitials, and probably about 20% for copper's vacancy, though one doubtful test gave 50%. A hop that seemed to lie well under the highest had only one single point, which can miss its top.", "doubts": ["In tests with spin in another program, r²SCAN gave this crystal moments, alone or around a vacancy, which are probably an error of that functional. These runs leave them out.", "Some of these results are doubtful; see the notes after them."], "host": {"name": "RuO₂", "structure": "rutile", "space_group": "P4_2/mnm (136)", "r²SCAN lattice constants, Å": [4.482, 4.482, 3.11], "r²SCAN bulk modulus, under a uniform stretch with no relaxation, GPa": 290, "supercell": "144 sites, about 13 Å or more from their images", "formation energy, eV per atom": {"r²SCAN": -1.17, "r²SCAN+rVV10": -1.22, "PBEsol": -1.11, "RPBE": -0.84}, "r²SCAN mean Bader charges, e": {"Ru": 1.82, "O": -0.91}}, "traps": "In r²SCAN, the O vacancy binds this guest by 3.27 eV. In r²SCAN, the Ru vacancy binds this guest by 6.36 eV. With vacancies in equilibrium, r²SCAN has at most about 10^-18 of the guests as interstitials at 400 °C. So a measured diffusivity would be that much lower, unless the guest moves faster with vacancies, which wasn't calculated. Such traps lower the effective diffusivity, but not the steady permeation by interstitials.", "values": {"migration barrier along [0 0 1], eV": {"static": {"r²SCAN": 1.25, "r²SCAN+rVV10": 1.18, "PBEsol": 0.63, "RPBE": 0.85}, "with zero-point energies": {"r²SCAN": 1.23, "r²SCAN+rVV10": 1.16, "PBEsol": 0.62, "RPBE": 0.84}}, "migration barrier in all three dimensions, eV": {"static": {"r²SCAN": 1.74, "r²SCAN+rVV10": 1.73, "PBEsol": 1.27, "RPBE": 1.22}, "with zero-point energies": {"r²SCAN": 1.72, "r²SCAN+rVV10": 1.71, "PBEsol": 1.25, "RPBE": 1.2}}, "agreement": "r²SCAN, r²SCAN+rVV10, PBEsol and RPBE put the lowest static barrier from 0.63 to 1.25 eV, a spread of 50% of r²SCAN's value. Only r²SCAN is at its own minimum and saddle, which may explain part of that.", "diffusivity in the fastest direction": {"direction, in r²SCAN at 400 °C": "along [0 0 1]", "log₁₀ D, with D in m²/s": {"100 °C": {"r²SCAN": -24.1, "r²SCAN+rVV10": -23.2, "PBEsol": -15.8, "RPBE": -18.8}, "400 °C": {"r²SCAN": -16.6, "r²SCAN+rVV10": -16.1, "PBEsol": -12.0, "RPBE": -13.7}, "800 °C": {"r²SCAN": -13.1, "r²SCAN+rVV10": -12.8, "PBEsol": -10.3, "RPBE": -11.3}}, "activation energy at 400 °C, eV": {"r²SCAN": 1.25, "r²SCAN+rVV10": 1.18, "PBEsol": 0.63, "RPBE": 0.85}, "log₁₀ D₀ at 400 °C, with D₀ in m²/s": {"r²SCAN": -7.3, "r²SCAN+rVV10": -7.3, "PBEsol": -7.3, "RPBE": -7.3}}, "diffusivity in the slowest direction": {"direction, in r²SCAN at 400 °C": "within the (0 0 1) plane", "log₁₀ D, with D in m²/s": {"100 °C": {"r²SCAN": -30.6, "r²SCAN+rVV10": -30.5, "PBEsol": -24.2, "RPBE": -23.6}, "400 °C": {"r²SCAN": -20.2, "r²SCAN+rVV10": -20.1, "PBEsol": -16.6, "RPBE": -16.3}, "800 °C": {"r²SCAN": -15.3, "r²SCAN+rVV10": -15.3, "PBEsol": -13.1, "RPBE": -12.9}}, "activation energy at 400 °C, eV": {"r²SCAN": 1.74, "r²SCAN+rVV10": 1.73, "PBEsol": 1.27, "RPBE": 1.22}, "log₁₀ D₀ at 400 °C, with D₀ in m²/s": {"r²SCAN": -7.1, "r²SCAN+rVV10": -7.1, "PBEsol": -7.1, "RPBE": -7.1}}, "log₁₀ of the permeability in the fastest direction, in atoms m⁻¹ s⁻¹": {"under I₂": {"100 °C": {"r²SCAN": -91.7, "r²SCAN+rVV10": -87.4, "PBEsol": -81.0, "RPBE": -90.6}, "400 °C": {"r²SCAN": -43.3, "r²SCAN+rVV10": -41.0, "PBEsol": -37.4, "RPBE": -42.8}, "800 °C": {"r²SCAN": -20.9, "r²SCAN+rVV10": -19.4, "PBEsol": -17.2, "RPBE": -20.5}}, "under HI and H₂": {"100 °C": {"r²SCAN": -93.4, "r²SCAN+rVV10": -89.0, "PBEsol": -82.8, "RPBE": -91.8}, "400 °C": {"r²SCAN": -44.5, "r²SCAN+rVV10": -42.1, "PBEsol": -38.6, "RPBE": -43.6}, "800 °C": {"r²SCAN": -21.8, "r²SCAN+rVV10": -20.2, "PBEsol": -18.1, "RPBE": -21.2}}}}, "the lowest form, in r²SCAN": {"form": "The guest is on a site of Ru, 0.08 Å from its centre. An atom of Ru (4.1 Å from the guest) lies off the sites, or shares one.", "guest's nearest atoms' distances, Å": {"O": [1.93, 1.98, 1.99, 2.04, 2.05, 2.34]}, "guest's Bader charge, e": 2.68, "guest's Bader volume, Å³": 12.3, "quanta of the guest's vibrations, meV": [24, 27, 30], "relaxation volume, Å³": 20.4, "strain energy of the fixed cell, eV": 0.25, "atoms around the guest (x y z from it, Å)": "O 0.89 0.90 -1.46; O 1.52 -1.26 0.01; O -1.31 1.50 0.01; O -0.81 -0.89 -1.65; O 0.89 1.01 1.55; O -0.74 -1.11 1.93; Ru 0.04 0.04 -3.15; Ru 0.05 0.25 3.20; O -3.03 -1.32 0.04; O -1.37 -3.11 0.04"}, "the highest saddle for travel along [0 0 1], in r²SCAN": {"on a hop in which": "the guest moves 0.88 Å", "form": "The guest lies 1.42 Å from the nearest site, which is one of O.", "guest's nearest atoms' distances, Å": {"O": [2.07, 2.2, 2.27, 2.42, 2.58, 2.65], "Ru": [2.48, 2.52, 2.56]}, "guest's Bader charge, e": 1.37, "guest's Bader volume, Å³": 14.7, "quanta of the guest's vibrations across the path, meV": [22, 25], "relaxation volume, Å³": 17.6, "strain energy of the fixed cell, eV": 0.19, "atoms around the guest (x y z from it, Å)": "O -1.52 -1.37 -0.31; O 1.84 1.15 -0.37; O -0.75 1.66 1.36; O 1.27 -1.56 1.34; Ru -2.09 -0.05 1.33; Ru 0.33 -2.48 -0.31; Ru 0.23 2.52 -0.33; O -0.68 1.58 -1.92; O 1.21 -1.42 -1.88; Ru -2.01 -0.01 -1.87; Ru 2.53 0.06 1.29; O -2.89 0.85 -0.28; O -1.10 -0.91 2.85; Ru 2.56 0.05 -1.90; O 1.60 0.94 2.82; O 3.38 -0.81 -0.29"}, "the highest saddle for travel in all three dimensions, in r²SCAN": {"on a hop in which": "the guest moves 1.25 Å and an atom of Ru moves 1.21 Å", "form": "The guest lies 1.16 Å from the nearest site, which is one of O. Site with no atom of its own within 0.7 Å: O (1.2 Å from the guest). An atom of O (2.0 Å from the guest) lies off the sites, or shares one.", "guest's nearest atoms' distances, Å": {"O": [1.98, 2.22, 2.22, 2.25], "Ru": [2.38]}, "guest's Bader charge, e": 1.62, "guest's Bader volume, Å³": 13.9, "quanta of the guest's vibrations across the path, meV": [14, 29], "relaxation volume, Å³": 20.9, "strain energy of the fixed cell, eV": 0.26, "atoms around the guest (x y z from it, Å)": "O -0.95 -1.73 0.00; O -0.74 1.22 -1.70; O -0.74 1.22 1.70; O 1.45 1.73 0.00; Ru -2.38 0.13 0.00; O 1.97 -0.65 -1.59; O 1.97 -0.65 1.59; Ru 0.43 -2.07 -1.59; Ru 0.43 -2.07 1.59; Ru 2.89 0.22 0.00; Ru 0.57 2.64 -1.61; Ru 0.57 2.64 1.61; O 1.33 -2.89 0.00; O -2.72 -0.67 -1.68; O -2.72 -0.67 1.68; O -0.41 -1.13 3.14; O -0.41 -1.13 -3.14; O -0.32 3.43 0.00"}, "path": {"about": "These hops can be repeated without end, with any steps between forms that differ by under 0.35 Å, which are taken to have no barrier and aren't listed. Energies here are r²SCAN's with the quicker settings, which can be 0.1 eV or more off, over form A, which is the lowest. A form with no energy wasn't fully relaxed in DFT, and its shape may be a learned potential's. A is in none of these hops, so the barrier includes their forms' height over it, and reaching them from A may cost more.", "forms": {"A": {"energy, eV": 0.0, "form": "The guest is on a site of Ru, 0.08 Å from its centre. An atom of Ru (4.1 Å from the guest) lies off the sites, or shares one.", "guest's nearest atoms' distances, Å": {"O": [1.93, 1.98, 1.99, 2.04, 2.05, 2.34]}}, "B": {"energy, eV": null, "form": "The guest lies 1.8 Å from the nearest site, which is one of O.", "guest's nearest atoms' distances, Å": {"O": [2.22, 2.22, 2.23, 2.23, 2.88, 2.88, 2.88], "Ru": [2.53, 2.53, 2.53, 2.53]}}, "C": {"energy, eV": null, "form": "The guest lies 1.27 Å from the nearest site, which is one of O. Site with no atom of its own within 0.7 Å: O (1.3 Å from the guest). An atom of O (2.0 Å from the guest) lies off the sites, or shares one.", "guest's nearest atoms' distances, Å": {"O": [2.02, 2.2, 2.39, 2.4, 2.54, 2.54], "Ru": [2.5, 2.52, 2.52, 2.55]}}}, "hops": [{"from": "B", "to": "C", "in which": "the guest moves 0.88 Å", "top, eV": 1.31}, {"from": "C", "to": "B", "in which": "the guest moves 0.88 Å", "top, eV": 1.31}]}, "notes_on_the_results": {"doubts": ["In the lowest interstitial at least one of the host's atoms has left its own site, which may take a high barrier. The values assume that such an atom stays near, though it may go off altogether and leave the guest with a vacancy. By the quicker settings, the guest in the undisturbed crystal lies about 1.1 eV higher, and would have a higher solution energy, a stronger binding to vacancies and perhaps a lower barrier, by up to that much.", "The fixed cell holds 0.25 eV of strain with the lowest interstitial, and in a larger one its energy would probably be lower by half of that or more.", "The fixed cell holds 0.26 eV of strain with the highest saddle of a further direction, and in a larger one its energy would probably be lower by half of that or more."]}, "run_times": ["a perfect crystal, relaxed in r²SCAN in VASP, 3 runs (2 to 6 atoms): 171 to 613 s each on 32 vCPUs (AMD EPYC).", "a perfect crystal, relaxed in PBEsol in VASP, 2 runs (2 to 6 atoms): 61 to 317 s each on 32 vCPUs (AMD EPYC).", "a perfect crystal, relaxed in RPBE in VASP, 2 runs (2 to 6 atoms): 104 to 444 s each on 32 vCPUs (AMD EPYC).", "a perfect crystal, relaxed in r²SCAN+rVV10 in VASP, 2 runs (2 to 6 atoms): 169 to 562 s each on 32 vCPUs (AMD EPYC, Intel Xeon).", "a reference gas, relaxed in r²SCAN in VASP, with its vibrations, 4 runs (2 atoms): 191 to 478 s each on 16 vCPUs (AMD EPYC, Intel Xeon).", "a reference gas, relaxed in PBEsol in VASP, with its vibrations, 4 runs (2 atoms): 65 to 297 s each on 16 vCPUs (AMD EPYC).", "a reference gas, relaxed in RPBE in VASP, with its vibrations, 4 runs (2 atoms): 65 to 297 s each on 16 vCPUs (AMD EPYC).", "a reference gas, relaxed in r²SCAN+rVV10 in VASP, with its vibrations, 4 runs (2 atoms): 435 to 1,077 s each on 16 vCPUs (AMD EPYC, Intel Xeon).", "single points in r²SCAN and r²SCAN+rVV10 in VASP, with Bader charges by critic2, and r²SCAN's levels on the fine mesh, 4 runs (144 to 145 atoms): 7,766 to 18,254 s each on 32 vCPUs (AMD EPYC, Intel Xeon).", "a PBEsol single point in VASP, on the coarse mesh, 4 runs (144 to 145 atoms): 1,091 to 1,699 s each on 16 vCPUs (Intel Xeon).", "a RPBE single point in VASP, on the coarse mesh, 4 runs (144 to 145 atoms): 1,627 to 2,183 s each on 16 vCPUs (AMD EPYC, Intel Xeon).", "a search for forms and paths with the learned potential PET-MAD-S 1.6, which only proposes structures (145 atoms): 1,436 s on 8 vCPUs (AMD EPYC).", "a search for forms and paths with the learned potential PET-OMat-S 1.0, which only proposes structures (145 atoms): 744 s on 8 vCPUs (Intel Xeon).", "the choice of the next runs, with any further paths from the learned potential PET-MAD-S 1.6, 9 runs: 2 to 37 s each on 4 vCPUs (AMD EPYC, Intel Xeon).", "a r²SCAN single point in VASP, to screen a proposed structure, 36 runs (145 atoms): 909 to 4,931 s each on 16 vCPUs (AMD EPYC, Intel Xeon).", "a r²SCAN relaxation in VASP, with the guest's force constants, 5 runs (145 atoms): 3,277 to 6,901 s each on 32 vCPUs (AMD EPYC, Intel Xeon).", "a r²SCAN search for a saddle in VASP, with the guest's force constants and a descent to its ends, 4 runs (145 atoms): 2,634 to 16,206 s each on 32 vCPUs (AMD EPYC, Intel Xeon).", "a r²SCAN search for a saddle in VASP, from an elastic band, with the guest's force constants and a descent to its ends (145 atoms): 11,476 s on 32 vCPUs (Intel Xeon).", "PBEsol single points in VASP, with and without spin, 2 runs (145 atoms): 2,241 to 2,248 s each on 16 vCPUs (AMD EPYC, Intel Xeon)."]}